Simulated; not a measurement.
{"series": "Ordered monolayers: R = octyl; bare monoclinic HfO₂(001); 2.53 molecules per nm²", "what_changes": "the head", "about": "These values are gathered from the members' own records, and the series may have further members that aren't given here. A pair of members is compared in the methods that have both. The methods disagree on it if two put it in opposite orders, each by more than any stated margin, and it's otherwise too close to tell if one is within that margin. Signs are counted likewise. A percentage is null where the mean size is within the margin. Agreement between methods doesn't show that they're right.", "quantities": [{"quantity": "the energy of the equation, per molecule, in eV", "methods_and_checks": ["Plane-wave PAW DFT in VASP 6.6.1, at 0 K with no vibrations. rev-vdW-DF2 relaxed the structures, and r²SCAN+rVV10, optB88-vdW and BEEF-vdW are single points on those. These calculations missed our marks against measured monolayers, as their changes of work function are off by 69 to 87%, mostly too negative, and their energies are unchecked. A second, harder search of 55 random layers found a packing over 0.1 eV lower for 3 of them, by up to 0.3 eV (16%). It moved their changes of work function, which depend strongly on the packing, by about 0.14 eV (12%) on average, and by up to 1.6 eV."], "members": [{"member": "R–COOH → RCOO* + H*", "note": "One of the face's O has moved by 2.1 Å under the layer, and the values include that change of the face.", "rev-vdW-DF2": -3.11, "r²SCAN+rVV10": -3.43, "optB88-vdW": -3.51, "BEEF-vdW": -2.52}, {"member": "R–NH₂ → RNH₂*", "note": "One of the face's O has moved by 1.7 Å under the layer, and the values include that change of the face.", "rev-vdW-DF2": -2.24, "r²SCAN+rVV10": -2.36, "optB88-vdW": -2.57, "BEEF-vdW": -1.85}, {"member": "R–OH → RO* + H*", "rev-vdW-DF2": -2.67, "r²SCAN+rVV10": -2.89, "optB88-vdW": -3.0, "BEEF-vdW": -2.12}, {"member": "R–PO(OH)₂ → RPO₃H* + H*", "note": "Protons moved as it relaxed. In each cell the molecules have given 4 to the face, where by the equation they give 2. The values are of the relaxed structure. One of the face's O has moved by 2.8 Å under the layer, and the values include that change of the face.", "rev-vdW-DF2": -4.16, "r²SCAN+rVV10": -4.65, "optB88-vdW": -4.54, "BEEF-vdW": -3.27}, {"member": "R–SH → RS* + H*", "note": "One of the face's O has moved by 2.0 Å under the layer, and the values include that change of the face.", "rev-vdW-DF2": -2.04, "r²SCAN+rVV10": -2.29, "optB88-vdW": -2.36, "BEEF-vdW": -1.56}, {"member": "R–SO₃H → RSO₃* + H*", "note": "One of the face's O has moved by 2.1 Å under the layer, and the values include that change of the face.", "rev-vdW-DF2": -3.44, "r²SCAN+rVV10": -3.77, "optB88-vdW": -3.85, "BEEF-vdW": -2.93}], "agreement": {"margin": 0.1, "all methods": {"on_each_member's_sign": {"agree": 6, "disagree": 0}, "on_each_pair's_order": {"agree": 14, "disagree": 0, "too_close_to_tell": 1}}, "r²SCAN+rVV10 against rev-vdW-DF2": {"on_each_member's_sign": {"agree": 6, "disagree": 0}, "on_each_pair's_order": {"agree": 14, "disagree": 0, "too_close_to_tell": 1}, "mean_difference": -0.288, "mean_absolute_difference_as_percent_of_the_mean_size": 9.8, "mean_absolute_difference_in_changes_between_members_as_percent_of_their_mean_size": 15.4}, "optB88-vdW against rev-vdW-DF2": {"on_each_member's_sign": {"agree": 6, "disagree": 0}, "on_each_pair's_order": {"agree": 15, "disagree": 0}, "mean_difference": -0.362, "mean_absolute_difference_as_percent_of_the_mean_size": 12.3, "mean_absolute_difference_in_changes_between_members_as_percent_of_their_mean_size": 4.8}, "BEEF-vdW against rev-vdW-DF2": {"on_each_member's_sign": {"agree": 6, "disagree": 0}, "on_each_pair's_order": {"agree": 15, "disagree": 0}, "mean_difference": 0.568, "mean_absolute_difference_as_percent_of_the_mean_size": 19.3, "mean_absolute_difference_in_changes_between_members_as_percent_of_their_mean_size": 19.6}}}, {"quantity": "the change of work function, in eV", "methods_and_checks": ["Plane-wave PAW DFT in VASP 6.6.1, at 0 K with no vibrations. rev-vdW-DF2 relaxed the structures, and r²SCAN+rVV10, optB88-vdW and BEEF-vdW are single points on those. These calculations missed our marks against measured monolayers, as their changes of work function are off by 69 to 87%, mostly too negative, and their energies are unchecked. A second, harder search of 55 random layers found a packing over 0.1 eV lower for 3 of them, by up to 0.3 eV (16%). It moved their changes of work function, which depend strongly on the packing, by about 0.14 eV (12%) on average, and by up to 1.6 eV."], "members": [{"member": "R–COOH → RCOO* + H*", "note": "One of the face's O has moved by 2.1 Å under the layer, and the values include that change of the face.", "rev-vdW-DF2": -1.94, "r²SCAN+rVV10": -1.97, "optB88-vdW": -1.94, "BEEF-vdW": -1.89}, {"member": "R–NH₂ → RNH₂*", "note": "One of the face's O has moved by 1.7 Å under the layer, and the values include that change of the face.", "rev-vdW-DF2": -2.12, "r²SCAN+rVV10": -2.16, "optB88-vdW": -2.13, "BEEF-vdW": -2.12}, {"member": "R–OH → RO* + H*", "rev-vdW-DF2": -1.35, "r²SCAN+rVV10": -1.36, "optB88-vdW": -1.36, "BEEF-vdW": -1.33}, {"member": "R–PO(OH)₂ → RPO₃H* + H*", "note": "Protons moved as it relaxed. In each cell the molecules have given 4 to the face, where by the equation they give 2. The values are of the relaxed structure. One of the face's O has moved by 2.8 Å under the layer, and the values include that change of the face.", "rev-vdW-DF2": -2.41, "r²SCAN+rVV10": -2.43, "optB88-vdW": -2.41, "BEEF-vdW": -2.33}, {"member": "R–SH → RS* + H*", "note": "One of the face's O has moved by 2.0 Å under the layer, and the values include that change of the face.", "rev-vdW-DF2": -0.89, "r²SCAN+rVV10": -0.86, "optB88-vdW": -0.88, "BEEF-vdW": -0.82}, {"member": "R–SO₃H → RSO₃* + H*", "note": "One of the face's O has moved by 2.1 Å under the layer, and the values include that change of the face.", "rev-vdW-DF2": -1.63, "r²SCAN+rVV10": -1.63, "optB88-vdW": -1.64, "BEEF-vdW": -1.58}], "agreement": {"margin": 0.3, "all methods": {"on_each_member's_sign": {"agree": 6, "disagree": 0}, "on_each_pair's_order": {"agree": 11, "disagree": 0, "too_close_to_tell": 4}}, "r²SCAN+rVV10 against rev-vdW-DF2": {"on_each_member's_sign": {"agree": 6, "disagree": 0}, "on_each_pair's_order": {"agree": 12, "disagree": 0, "too_close_to_tell": 3}, "mean_difference": -0.0117, "mean_absolute_difference_as_percent_of_the_mean_size": 1.3, "mean_absolute_difference_in_changes_between_members_as_percent_of_their_mean_size": 4.4}, "optB88-vdW against rev-vdW-DF2": {"on_each_member's_sign": {"agree": 6, "disagree": 0}, "on_each_pair's_order": {"agree": 11, "disagree": 0, "too_close_to_tell": 4}, "mean_difference": -0.00333, "mean_absolute_difference_as_percent_of_the_mean_size": 0.4, "mean_absolute_difference_in_changes_between_members_as_percent_of_their_mean_size": 1.4}, "BEEF-vdW against rev-vdW-DF2": {"on_each_member's_sign": {"agree": 6, "disagree": 0}, "on_each_pair's_order": {"agree": 12, "disagree": 0, "too_close_to_tell": 3}, "mean_difference": 0.045, "mean_absolute_difference_as_percent_of_the_mean_size": 2.6, "mean_absolute_difference_in_changes_between_members_as_percent_of_their_mean_size": 5.4}}}]}